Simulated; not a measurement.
{"material": "P6₃/mmc V₂AlC(0001) on Aea2 Si₂CN₄(100)", "family": "metals on semiconductors and insulators", "design": {"substrate": "Si2CN4", "film": "V2AlC", "fit": 1}, "method": "One abrupt interface between two stoichiometric slabs in vacuum, at 0 K, with the film strained to the substrate. Indices are on the axes of each space group's standard setting. Each crystal was relaxed beforehand in r²SCAN+rVV10 in VASP. The learned potential PET-MAD ranked its faces and endings, and with D3 chose the arrangement, and but for magnetic metals and some other magnets set the film's thinning and inner displacements and each slab's far face, which DFT holds as they are. r²SCAN+rVV10 in our DFT code (PAW, 480 eV, dipole correction) relaxed up to 6 Å on each side of the interface, and the same atoms of each slab alone, for up to three pairs of endings. The values are those of the pair with the highest work of separation less the cost of its two cuts, which is the potential's less what the bare slabs gain in DFT. Band edges are those of the unstrained bulk crystals in HSE06, plus any spin–orbit shift from r²SCAN in VASP, lined up by the atoms' potentials in each slab's middle, and followed to the interface along any field there.", "check_against_measurements": {"summary": "The barriers were compared with published measurements on 249 pairs, whatever face was measured and with a pair's two barriers related by its measured gap, and were 0.45 eV off for electrons and 0.53 for holes (root mean square), with the largest misses on wide gaps. Their differences between two substrates under one metal beat predicting none, though for electrons only narrowly without the gaps of over 5 eV, but those between two metals on one substrate didn't: they were 0.44 eV off against 0.38, though 70% of those measured at 0.2 eV or more had the right sign. The works were compared with those of 62 pairs, mostly from liquid drops on ceramics or glass and then raised by 28% (the median by which the solid metals' calculated surface energies exceed their liquids' measured surface tensions), and were 0.76 J/m² too high on average, most of all on nitrides, SiC and diamond, and their differences were worse than predicting none (1.04 against 0.54 J/m²). The dipole is unchecked. Where two metals' barriers were calculated to differ by 0.65 eV or more, the measured difference was typically a third of that, so a ranking of metals is the calculation's, and may not hold in real contacts. The 25 electron barriers that were calculated at 0.6 eV or less, with 1.5 eV or more for holes, were 0.5 eV too low on average. About a fifth of the library was added after this comparison: most of its magnets, ordered alloys and semimetals, every crystal of over 24 atoms, and those with Pr, Nd or a noble gas. Eleven electron barriers with those metals, seven of them Cr's, were then 0.77 eV off, or 0.43 without Cr on BN, which was 2.2 eV too low. Three more were stopped unfinished.", "properties": {"electron barrier": {"bar": "missed, with an error in a change of substrate of 0.63 eV, against a bar of 0.40 and 1.31 for predicting no change", "least_change_taken_as_resolved": "0.65 eV"}, "hole barrier": {"bar": "missed, with an error in a change of substrate of 0.80 eV, against a bar of 0.40 and 1.71 for predicting no change", "least_change_taken_as_resolved": "0.8 eV"}}, "failed": {"a barrier's change between two metals on one substrate": "an error of 0.44 eV, against a bar of 0.40 and 0.38 for predicting no change", "work of separation": "an error in a change of 1.04 J/m², against a bar of 0.45 and 0.54 for predicting no change"}}, "known_limit": "Against measurements of liquid metals on crystals with a gap, this method's works of separation did worse than predicting no change. They are those of ideal, clean faces, and can be many times the measured ones, above all on diamond, SiC and nitrides. Our DFT code often warns that a k-mesh, which is shifted off Γ, lacks the crystal's symmetry. For 107 bulk crystals with that warning, the HSE06 gaps were within 0.1 eV of VASP's. Its effect on the slabs is untested.", "warnings": ["Nothing tests how far the two crystals would react in time, or whether this interface could be grown. Other faces, endings or oxygen contents can give very different values."], "substrate": {"formula": "Si2CN4", "space_group": "Aea2", "lattice_lengths_A": [5.447, 13.937, 4.835], "face": "(100)", "cells_in_the_ending": 1, "outer_planes_before_relaxing": "SiN, CN₂ at 0.7 Å, SiN at 1.3 Å, SiN at 2.8 Å", "on_the_relaxed_bare_face": "each element's outermost atom lies at a depth of 0.0 Å for N, 0.4 Å for C and 0.5 Å for Si", "hse06_gap_eV": 5.77, "r2scan_rvv10_gap_without_spin_orbit_coupling_eV": 4.9, "spin_orbit_coupling_included": false, "bare_ionisation_energy_eV": 7.69, "bare_electron_affinity_eV": 1.92}, "film": {"formula": "V2AlC", "space_group": "P6_3/mmc", "lattice_lengths_A": [2.88, 2.88, 13.097], "face": "(0001)", "cells_in_the_ending": 1, "outer_planes_before_relaxing": "V, C at 1.1 Å, V at 2.3 Å", "on_the_relaxed_bare_face": "each element's outermost atom lies at a depth of 0.0 Å for V, 1.1 Å for C and 4.5 Å for Al", "note": "The lattice lengths are the unstrained crystal's, and the bare levels the strained film's.", "bare_work_function_eV": 5.05}, "fit": "5 cells of V₂AlC(0001) on 1 of Si₂CN₄(100), with [1-100] along [001], in 33.7 Å² and 89 atoms; the film is strained by −3.1% and −3.2% in the plane and +1.7% along its normal", "values": {"electron_barrier_eV": 2.64, "hole_barrier_eV": 3.13, "work_of_separation_J_per_m2": 3.04, "shortest_distance_across_A": 2.09, "interface_dipole_eV": 0.49}, "standard_errors": {}, "definitions": {"electron_barrier_eV": "The substrate's conduction edge less the Fermi level.", "hole_barrier_eV": "The Fermi level less the substrate's valence edge.", "work_of_separation_J_per_m2": "The energy to part the interface into two relaxed slabs, with the film still strained.", "shortest_distance_across_A": "The shortest distance between an atom of the substrate and one of the film.", "interface_dipole_eV": "How far joining raises the film's levels against the substrate's, from where a common vacuum level puts them."}, "search": ["the learned potential PET-MAD, with D3's dispersion, relaxed 32 placings of 2 pairs of endings, and has a work of separation of 3.33 J/m² for this one", "Si₂CN₄ ends, before relaxing and in one cell of its face, in SiN, CN₂ at 0.7 Å, SiN at 1.3 Å, SiN at 2.8 Å", "V₂AlC ends, before relaxing and in one cell of its face, in V, C at 1.1 Å, V at 2.3 Å"], "other_endings": [], "bonding": "shortest distance across 2.09 Å (V–C, the film's atom first); contacts within 1.17 times their covalent radii and 0.7 Å of both atoms' shortest: V–C 8.9 per nm² at 2.09–2.20 Å, V–N 20.8 per nm² at 2.11–2.55 Å, V–Si 8.9 per nm² at 2.44–2.62 Å", "structure": {"cell_A": [[4.835, 0.0, 0.0], [2.418, 6.968, 0.0], [0.0, 0.0, 44.8]], "symbols": "N Si N C N Si N N Si N C N Si N N Si N C N Si N N Si N C N Si N N Si N C N Si N N Si N C N Si N N Si N C N Si N Al V C V Al V C V Al V C V Al V C V Al V C V Al V C V Al V C V Al V C V Al V C V Al V C V", "substrate_atoms": 49, "positions_from_the_learned_potential_A": [[4.1, 2.68, 7.2], [2.61, 2.33, 7.7], [1.89, 0.84, 7.63], [4.55, 6.6, 7.66], [4.68, 5.42, 7.69], [4.81, 3.79, 8.22], [1.66, 3.5, 8.5], [4.1, 3.74, 9.83], [2.42, 4.1, 9.95], [2.15, 5.76, 10.14], [7.04, 6.93, 10.44], [4.61, 1.13, 10.72], [4.84, 2.79, 11.06], [1.67, 3.19, 11.22], [4.1, 3.17, 12.57], [2.42, 2.82, 12.73], [2.14, 1.2, 13.11], [2.18, 0.0, 13.25], [4.56, 5.77, 13.39], [4.84, 4.15, 13.78], [1.68, 3.8, 13.93], [4.1, 3.8, 15.3], [2.42, 4.15, 15.45], [2.14, 5.77, 15.84], [4.59, 0.0, 15.98], [4.56, 1.2, 16.12], [4.84, 2.82, 16.5], [1.68, 3.17, 16.66], [4.1, 3.17, 18.02], [2.42, 2.82, 18.17], [2.14, 1.2, 18.56], [2.18, 0.0, 18.7], [4.56, 5.77, 18.84], [4.84, 4.15, 19.23], [1.68, 3.8, 19.38], [4.09, 3.75, 20.71], [2.42, 4.15, 20.89], [2.19, 5.79, 21.32], [4.61, 0.0, 21.57], [4.54, 1.17, 21.89], [4.83, 2.84, 21.97], [1.67, 3.18, 22.14], [4.05, 3.51, 23.37], [2.39, 3.16, 23.71], [2.14, 1.71, 24.7], [2.6, 0.45, 24.96], [4.31, 6.24, 24.7], [4.78, 4.53, 24.53], [1.67, 4.38, 24.73], [2.52, 6.1, 37.6], [3.33, 4.7, 35.39], [4.14, 6.1, 34.24], [2.53, 6.1, 33.07], [3.33, 4.7, 30.9], [2.53, 6.11, 28.73], [4.14, 6.11, 27.55], [3.26, 4.74, 26.42], [4.94, 4.7, 37.6], [5.75, 3.31, 35.39], [1.72, 4.7, 34.24], [4.94, 4.7, 33.07], [5.75, 3.31, 30.9], [4.93, 4.71, 28.74], [1.7, 4.71, 27.62], [5.77, 3.33, 26.48], [4.94, 1.92, 37.6], [0.91, 0.52, 35.39], [1.72, 1.92, 34.24], [4.94, 1.92, 33.07], [0.92, 0.52, 30.9], [4.95, 1.91, 28.74], [1.73, 1.9, 27.58], [0.94, 0.52, 26.38], [2.52, 3.31, 37.6], [3.33, 1.92, 35.39], [4.14, 3.31, 34.24], [2.53, 3.31, 33.07], [3.33, 1.92, 30.9], [2.54, 3.31, 28.75], [4.13, 3.33, 27.55], [3.32, 1.89, 26.45], [2.52, 0.52, 37.6], [5.75, 6.1, 35.39], [4.14, 0.52, 34.24], [2.53, 0.52, 33.07], [5.75, 6.1, 30.9], [2.53, 0.52, 28.74], [4.15, 0.52, 27.55], [5.76, 6.13, 26.38]], "relaxed_positions_A": [[4.1, 2.68, 7.2], [2.61, 2.33, 7.7], [1.89, 0.84, 7.63], [4.55, 6.6, 7.66], [4.68, 5.42, 7.69], [4.81, 3.79, 8.22], [1.66, 3.5, 8.5], [4.1, 3.74, 9.83], [2.42, 4.1, 9.95], [2.15, 5.76, 10.14], [7.04, 6.93, 10.44], [4.61, 1.13, 10.72], [4.84, 2.79, 11.06], [1.67, 3.19, 11.22], [4.1, 3.17, 12.57], [2.42, 2.82, 12.73], [2.14, 1.2, 13.11], [2.18, 0.0, 13.25], [4.56, 5.77, 13.39], [4.84, 4.15, 13.78], [1.68, 3.8, 13.93], [4.1, 3.8, 15.3], [2.42, 4.15, 15.45], [2.14, 5.77, 15.84], [4.59, 0.0, 15.98], [4.56, 1.2, 16.12], [4.84, 2.82, 16.5], [1.68, 3.17, 16.66], [4.1, 3.17, 18.02], [2.42, 2.82, 18.17], [2.14, 1.2, 18.56], [2.18, 0.0, 18.7], [4.56, 5.77, 18.84], [4.84, 4.15, 19.23], [1.68, 3.8, 19.38], [4.09, 3.76, 20.72], [2.42, 4.16, 20.91], [2.18, 5.81, 21.29], [4.59, 0.01, 21.56], [4.52, 1.19, 21.85], [4.82, 2.86, 21.98], [1.67, 3.19, 22.14], [4.05, 3.5, 23.38], [2.39, 3.13, 23.74], [2.14, 1.68, 24.7], [2.66, 0.44, 24.96], [4.39, 6.24, 24.69], [4.77, 4.52, 24.56], [1.66, 4.3, 24.78], [2.51, 6.06, 37.64], [3.32, 4.66, 35.43], [4.13, 6.06, 34.28], [2.52, 6.06, 33.11], [3.33, 4.66, 30.94], [2.52, 6.07, 28.76], [4.13, 6.07, 27.59], [3.26, 4.68, 26.47], [4.93, 4.66, 37.64], [5.74, 3.27, 35.43], [1.71, 4.66, 34.28], [4.94, 4.66, 33.11], [5.74, 3.27, 30.94], [4.92, 4.67, 28.78], [1.68, 4.68, 27.66], [5.77, 3.3, 26.5], [4.93, 1.88, 37.64], [0.91, 0.48, 35.43], [1.71, 1.88, 34.28], [4.94, 1.88, 33.11], [0.91, 0.48, 30.94], [4.93, 1.87, 28.76], [1.73, 1.87, 27.61], [0.96, 0.52, 26.36], [2.51, 3.27, 37.64], [3.32, 1.88, 35.43], [4.13, 3.27, 34.28], [2.52, 3.27, 33.11], [3.33, 1.88, 30.94], [2.52, 3.27, 28.77], [4.13, 3.29, 27.6], [3.32, 1.85, 26.45], [2.51, 0.48, 37.64], [5.74, 6.06, 35.43], [4.13, 0.48, 34.28], [2.52, 0.48, 33.11], [5.74, 6.06, 30.94], [2.52, 0.48, 28.76], [4.14, 0.48, 27.58], [5.73, 6.08, 26.43]], "largest_force_eV_per_A": 0.139}, "run_times": ["structure search with the learned potential PET-MAD and D3 (89 atoms): 248 s on 16 vCPUs (Intel Xeon).", "r²SCAN+rVV10 potentials and edges of a bulk crystal in our DFT code (14 atoms): 5 s on 16 vCPUs (AMD EPYC).", "HSE06 band edges of a bulk crystal in our DFT code (14 atoms): 16 s on 16 vCPUs (AMD EPYC).", "r²SCAN+rVV10 relaxation of a slab in our DFT code, 3 runs (40 to 89 atoms): 32 to 219 s each on 16 vCPUs (AMD EPYC).", "r²SCAN+rVV10 single point of a slab in our DFT code, 3 runs (40 to 89 atoms): 68 to 117 s each on 16 vCPUs (AMD EPYC)."]}